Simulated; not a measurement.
{"title": "He dissolved in VSi₂, between its sites and at its vacancies", "series": ["He in silicides, at vacancies", "He in silicides, between the sites", "Light impurities in VSi₂, at Si vacancies", "Light impurities in VSi₂, at V vacancies", "Light impurities in VSi₂, between the sites"], "method": "Plane-wave PAW DFT in VASP 6.6.1, in a neutral periodic cell of the ideal crystal, of fixed size, with no spin–orbit coupling. The supercells have no spin, though PBEsol tested the guest's main structures for a moment. The learned potentials PET-MAD-S 1.6 and PET-OMAD-S 1.0 proposed structures and shaped the optimiser's steps, and give none of the values. r²SCAN relaxed them with quicker settings: a coarse 2×2×2 k-mesh, a smearing of 0.2 eV, a cutoff of 400 eV, and softer PAW datasets, some with fewer semicore shells. Those also gave the guest's force constants, by central differences with the host held still. Its final energies are single points at 500 eV, with the recommended or harder datasets, on a 5×4×4 mesh in the coarse mesh's density (Harris's energy), extrapolated from a smearing of 0.1 eV to none. For those each structure was given any symmetry that it had within 0.1 Å, and stretched to those datasets' lattice, which was relaxed at 800 eV. r²SCAN+rVV10, PBEsol and RPBE gave single points at those structures on the coarse mesh, stretched to each one's own lattice (for r²SCAN+rVV10 only to first order, by the pressure), and take r²SCAN's correction for the mesh and its force constants. Each relaxed its own gases and elements.", "search": "Each potential relaxed the guest from starts all over the crystal and within 2.8 Å of each vacancy, and shook the lowest forms. Forms with a neighbour of another element in the vacancy, and the guest at that neighbour's site, were also sought. r²SCAN screened the unlike low ones by single points, and relaxed the likeliest. A lower form can be missed, and the guest meets no other defect or guest. Twenty random cases were searched again, harder and from another seed but with the same potentials. They gave no lower interstitial, and one trap that was 0.04 eV lower. ", "definitions": "A solution energy is that of putting one guest atom in the crystal, in the lowest form found, and is positive where that costs energy. It's static unless it has the zero-point energies, of the guest and the gas alone. At a vacancy the guest may take the empty site or lie beside it, and the removed atom joins its own pure element (diamond-cubic Si; body-centred cubic V), so those energies are lower in a crystal that is poor in that element, and the sites are not for one equilibrium. A binding energy is that gained when an interstitial guest meets a vacancy that is already there. A solubility is the guests per host atom in equilibrium with 1 bar of each named gas, for an ideal gas and guests that don't meet. Above about −2 it only says how far the guest's activity must fall for the solution to be dilute, and any compound that the guest forms with the host would cap it. Values at a temperature count the guest's own harmonic vibrations and its equivalent places, but not the host's vibrations, expansion, melting or changes of phase, which can be worth a decade or two. A relaxation volume is the defect's swelling of the crystal at a fixed shape: the rise in the cell's pressure times its volume, over the bulk modulus for an even scaling of the perfect crystal. A free crystal's can differ much where the crystal is anisotropic or its atoms shift under pressure, and a small one even in sign. The strain energy is roughly what the even swelling would release, and hasn't been taken off.", "known_errors": "We found no sound measurement for this sort of guest and host, so these values are unchecked. In tests, a still finer mesh moved solution and binding energies by up to 0.07 eV (6%) in eight cases, harder datasets at 600 eV by up to 0.04 eV (1%) in six, and a self-consistent density moved five solution energies by up to 0.03 eV (1%). Seventeen metals' vacancies were within 3% of a second program's. The fine mesh's own correction can be 0.6 eV (20 to 60%), so the other methods, which borrow it, aren't wholly independent. The cell's size wasn't tested. Relaxation volumes come from the coarse mesh, and were up to 12% off for five interstitials, and probably about 20% for copper's vacancy, though one doubtful test gave 50%.", "host": {"name": "VSi₂", "structure": "CrSi₂ type", "space_group": "P6_222 (180)", "r²SCAN lattice constants, Å": [4.532, 4.532, 6.327], "r²SCAN bulk modulus, under a uniform stretch with no relaxation, GPa": 189, "supercell": "162 sites, about 13 Å or more from their images", "formation energy, eV per atom": {"r²SCAN": -0.46, "r²SCAN+rVV10": -0.49, "PBEsol": -0.59, "RPBE": -0.45}, "r²SCAN mean Bader charges, e": {"V": 0.86, "Si": -0.43}}, "forms": {"as an interstitial": {"solution energy, eV": {"from He gas": {"static": {"r²SCAN": 5.23, "r²SCAN+rVV10": 5.22, "PBEsol": 4.91, "RPBE": 5.17}, "with zero-point energies": {"r²SCAN": 5.35, "r²SCAN+rVV10": 5.35, "PBEsol": 5.03, "RPBE": 5.3}}}, "agreement": "r²SCAN, r²SCAN+rVV10, PBEsol and RPBE put the static solution energy from He gas from 4.91 to 5.23 eV, a spread of 6% of r²SCAN's value.", "log₁₀ of the solubility in this form": {"under He": {"100 °C": {"r²SCAN": -77.9, "r²SCAN+rVV10": -77.9, "PBEsol": -73.7, "RPBE": -77.2}, "400 °C": {"r²SCAN": -46.0, "r²SCAN+rVV10": -45.9, "PBEsol": -43.6, "RPBE": -45.6}, "800 °C": {"r²SCAN": -31.1, "r²SCAN+rVV10": -31.1, "PBEsol": -29.7, "RPBE": -30.9}}}, "r²SCAN's lowest form": {"form": "The guest lies 1.43 Å from the nearest site, which is one of Si.", "guest's nearest atoms' distances, Å": {"V": [1.7], "Si": [1.89, 1.89]}, "guest's Bader charge, e": -0.19, "guest's Bader volume, Å³": 3.7, "quanta of the guest's vibrations, meV": [66, 87, 93], "relaxation volume, Å³": 8.5, "strain energy of the fixed cell, eV": 0.02, "atoms around the guest (x y z from it, Å)": "V -0.85 1.47 0.00; Si 1.89 0.07 -0.09; Si -1.00 -1.60 0.09; Si -0.84 0.09 -2.16; Si 0.35 0.78 2.16; Si 0.34 -1.79 2.10; Si 1.38 -1.19 -2.10; V -1.94 -0.54 2.10; V 1.44 1.41 -2.10; V 1.46 -2.53 0.00; Si -3.11 0.06 -0.01; Si 1.50 2.72 0.01; V 2.60 -0.56 2.11; V -0.82 -2.53 -2.11"}, "other low forms": [{"static energy over that form, eV": {"r²SCAN": 0.06, "r²SCAN+rVV10": 0.06, "PBEsol": 0.08, "RPBE": 0.07}, "in r²SCAN": {"form": "The guest lies 1.5 Å from the nearest site, which is one of Si.", "guest's nearest atoms' distances, Å": {"V": [1.71, 1.84], "Si": [1.99, 2.19]}, "guest's Bader charge, e": -0.17, "guest's Bader volume, Å³": 3.6, "quanta of the guest's vibrations, meV": [59, 67, 97], "relaxation volume, Å³": 8.5, "strain energy of the fixed cell, eV": 0.02, "atoms around the guest (x y z from it, Å)": "V 1.35 -0.67 -0.81; V -1.10 -0.66 1.32; Si -1.43 0.94 -1.02; Si 1.48 0.79 1.41; Si -1.04 -2.03 -0.83; Si 1.29 1.97 -0.82; Si -1.06 1.97 1.30; Si 1.22 -1.97 1.32; Si 0.10 -1.30 -2.91; V 0.09 1.33 -2.91; V -3.30 -0.62 -0.82"}}]}, "at the Si vacancy": {"lone vacancy's formation energy, eV": {"r²SCAN": 2.22, "r²SCAN+rVV10": 2.34, "PBEsol": 2.53, "RPBE": 2.09}, "solution energy, with the making of the vacancy, eV": {"from He gas": {"static": {"r²SCAN": 4.23, "r²SCAN+rVV10": 4.32, "PBEsol": 4.4, "RPBE": 4.15}, "with zero-point energies": {"r²SCAN": 4.31, "r²SCAN+rVV10": 4.41, "PBEsol": 4.49, "RPBE": 4.23}}}, "binding energy, eV": {"static": {"r²SCAN": 3.22, "r²SCAN+rVV10": 3.24, "PBEsol": 3.04, "RPBE": 3.11}, "with zero-point energies": {"r²SCAN": 3.26, "r²SCAN+rVV10": 3.28, "PBEsol": 3.08, "RPBE": 3.15}}, "agreement": "r²SCAN, r²SCAN+rVV10, PBEsol and RPBE put the static binding energy from 3.04 to 3.24 eV, a spread of 6% of r²SCAN's value.", "log₁₀ of the vacancies per host atom that would trap half of the guests": {"100 °C": {"r²SCAN": -44.2, "r²SCAN+rVV10": -44.5, "PBEsol": -41.8, "RPBE": -42.7}, "400 °C": {"r²SCAN": -24.6, "r²SCAN+rVV10": -24.7, "PBEsol": -23.3, "RPBE": -23.8}, "800 °C": {"r²SCAN": -15.4, "r²SCAN+rVV10": -15.5, "PBEsol": -14.6, "RPBE": -14.9}}, "in r²SCAN": {"form": "The guest is on a site of Si, 0.26 Å from its centre.", "guest's nearest atoms' distances, Å": {"Si": [2.41, 2.43, 2.43, 2.68, 2.68, 2.83, 2.83], "V": [2.56, 2.56, 2.66, 2.66, 2.99]}, "guest's Bader charge, e": -0.12, "guest's Bader volume, Å³": 5.0, "quanta of the guest's vibrations, meV": [49, 53, 65], "relaxation volume, Å³": 2.2, "strain energy of the fixed cell, eV": 0.0, "atoms around the guest (x y z from it, Å)": "Si -2.08 -1.20 0.00; Si -0.85 0.80 2.13; Si 0.27 -1.14 -2.13; V -2.09 1.49 0.02; V 0.25 -2.55 -0.02; V 1.41 -0.53 2.19; V 0.24 1.49 -2.19; Si 0.28 2.67 -0.01; Si 2.45 -1.10 0.01; Si -1.93 0.15 -2.06; Si -0.84 -1.75 2.06; V 2.59 1.49 0.00; Si 2.48 0.15 -2.08; Si 1.37 2.07 2.08"}}, "at the V vacancy": {"lone vacancy's formation energy, eV": {"r²SCAN": 3.3, "r²SCAN+rVV10": 3.36, "PBEsol": 3.22, "RPBE": 3.01}, "solution energy, with the making of the vacancy, eV": {"from He gas": {"static": {"r²SCAN": 4.77, "r²SCAN+rVV10": 4.8, "PBEsol": 4.5, "RPBE": 4.54}, "with zero-point energies": {"r²SCAN": 4.88, "r²SCAN+rVV10": 4.91, "PBEsol": 4.62, "RPBE": 4.65}}}, "binding energy, eV": {"static": {"r²SCAN": 3.76, "r²SCAN+rVV10": 3.79, "PBEsol": 3.63, "RPBE": 3.64}, "with zero-point energies": {"r²SCAN": 3.77, "r²SCAN+rVV10": 3.8, "PBEsol": 3.64, "RPBE": 3.65}}, "agreement": "r²SCAN, r²SCAN+rVV10, PBEsol and RPBE put the static binding energy from 3.63 to 3.79 eV, a spread of 4% of r²SCAN's value.", "log₁₀ of the vacancies per host atom that would trap half of the guests": {"100 °C": {"r²SCAN": -50.9, "r²SCAN+rVV10": -51.4, "PBEsol": -49.3, "RPBE": -49.4}, "400 °C": {"r²SCAN": -28.1, "r²SCAN+rVV10": -28.4, "PBEsol": -27.3, "RPBE": -27.3}, "800 °C": {"r²SCAN": -17.5, "r²SCAN+rVV10": -17.7, "PBEsol": -17.0, "RPBE": -17.0}}, "in r²SCAN": {"form": "The guest is on a site of V, 0.0 Å from its centre.", "guest's nearest atoms' distances, Å": {"Si": [2.45, 2.45, 2.45, 2.45, 2.62, 2.62, 2.62, 2.62, 2.65, 2.65], "V": [3.11, 3.11, 3.11, 3.11]}, "guest's Bader charge, e": -0.11, "guest's Bader volume, Å³": 4.8, "quanta of the guest's vibrations, meV": [69, 77, 78], "relaxation volume, Å³": 1.4, "strain energy of the fixed cell, eV": 0.0, "atoms around the guest (x y z from it, Å)": "Si -1.08 0.64 -2.10; Si 1.08 0.64 2.10; Si -1.08 -0.64 2.10; Si 1.08 -0.64 -2.10; Si -2.27 1.30 0.02; Si 2.27 1.30 -0.02; Si 2.27 -1.30 0.02; Si -2.27 -1.30 -0.02; Si 0.00 2.65 0.00; Si 0.00 -2.65 0.00; V -1.14 1.97 2.13; V 1.14 1.97 -2.13; V -1.14 -1.97 -2.13; V 1.14 -1.97 2.13"}}}, "run_times": ["a perfect crystal, relaxed in r²SCAN in VASP, 4 runs (1 to 9 atoms): 64 to 695 s each on 32 vCPUs (AMD EPYC, Intel Xeon).", "a perfect crystal, relaxed in PBEsol in VASP, 3 runs (1 to 9 atoms): 35 to 189 s each on 32 vCPUs (AMD EPYC, Intel Xeon).", "a perfect crystal, relaxed in RPBE in VASP, 3 runs (1 to 9 atoms): 33 to 356 s each on 32 vCPUs (AMD EPYC, Intel Xeon).", "a perfect crystal, relaxed in r²SCAN+rVV10 in VASP, 3 runs (1 to 9 atoms): 77 to 387 s each on 32 vCPUs (AMD EPYC).", "a reference gas, relaxed in r²SCAN in VASP, with its vibrations (1 atoms): 48 s on 16 vCPUs (AMD EPYC).", "a reference gas, relaxed in PBEsol in VASP, with its vibrations (1 atoms): 33 s on 16 vCPUs (AMD EPYC).", "a reference gas, relaxed in RPBE in VASP, with its vibrations (1 atoms): 43 s on 16 vCPUs (AMD EPYC).", "a reference gas, relaxed in r²SCAN+rVV10 in VASP, with its vibrations (1 atoms): 65 s on 16 vCPUs (AMD EPYC).", "single points in r²SCAN and r²SCAN+rVV10 in VASP, with Bader charges by critic2, and r²SCAN's levels on the fine mesh, 9 runs (161 to 163 atoms): 4,316 to 10,008 s each on 32 vCPUs (AMD EPYC, Intel Xeon).", "a PBEsol single point in VASP, on the coarse mesh, 9 runs (161 to 163 atoms): 1,178 to 2,543 s each on 16 vCPUs (AMD EPYC).", "a RPBE single point in VASP, on the coarse mesh, 9 runs (161 to 163 atoms): 1,265 to 1,954 s each on 16 vCPUs (AMD EPYC, Intel Xeon).", "a search for forms and paths with the learned potential PET-MAD-S 1.6, which only proposes structures (163 atoms): 1,236 s on 8 vCPUs (AMD EPYC).", "a search for forms and paths with the learned potential PET-OMAD-S 1.0, which only proposes structures (163 atoms): 675 s on 8 vCPUs (AMD EPYC).", "the choice of the next runs, with any further paths from the learned potential PET-MAD-S 1.6, 4 runs: 2 s each on 4 vCPUs (AMD EPYC, Intel Xeon).", "a r²SCAN single point in VASP, to screen a proposed structure, 33 runs (161 to 163 atoms): 926 to 3,227 s each on 16 vCPUs (AMD EPYC, Intel Xeon).", "a r²SCAN relaxation in VASP, with the guest's force constants, 7 runs (162 to 163 atoms): 3,689 to 6,106 s each on 32 vCPUs (AMD EPYC, Intel Xeon).", "a r²SCAN search for a saddle in VASP, with the guest's force constants and a descent to its ends, 3 runs (163 atoms): 3,135 to 9,956 s each on 32 vCPUs (AMD EPYC).", "PBEsol single points in VASP, with and without spin, 4 runs (162 to 163 atoms): 2,806 to 5,995 s each on 16 vCPUs (AMD EPYC, Intel Xeon).", "a search for single sites' forms with the learned potential PET-MAD-S 1.6, which only proposes structures, 2 runs (161 atoms): 650 to 816 s each on 4 vCPUs (AMD EPYC).", "a search for single sites' forms with the learned potential PET-OMat-S 1.0, which only proposes structures, 2 runs (161 atoms): 433 to 639 s each on 4 vCPUs (AMD EPYC).", "a r²SCAN relaxation in VASP, 2 runs (161 atoms): 1,402 to 1,714 s each on 32 vCPUs (AMD EPYC, Intel Xeon).", "a search for the guest's forms at a vacancy with the learned potential PET-MAD-S 1.6, which only proposes structures, 4 runs (162 atoms): 370 to 480 s each on 8 vCPUs (AMD EPYC).", "a search for the guest's forms at a vacancy with the learned potential PET-OMAD-S 1.0, which only proposes structures, 2 runs (162 atoms): 203 to 305 s each on 8 vCPUs (AMD EPYC)."]}